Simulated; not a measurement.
{"material": "R-3m KErS₂(0001) on Pa-3 MgTe₂(110)", "family": "junctions of semiconductors and insulators", "design": {"substrate": "MgTe2", "film": "KErS2", "fit": 1}, "method": "One abrupt interface between two stoichiometric slabs in vacuum, at 0 K, with the film strained to the substrate. Indices are on the axes of each space group's standard setting. Each crystal was relaxed beforehand in r²SCAN+rVV10 in VASP. The learned potential PET-MAD ranked its faces and endings, and with D3 chose the arrangement, and but for magnetic metals and some other magnets set the film's thinning and inner displacements and each slab's far face, which DFT holds as they are. r²SCAN+rVV10 in our DFT code (PAW, 480 eV, dipole correction) relaxed up to 6 Å on each side of the interface, and the same atoms of each slab alone, for up to three pairs of endings. The values are those of the pair with the highest work of separation less the cost of its two cuts, which is the potential's less what the bare slabs gain in DFT. Band edges are those of the unstrained bulk crystals in HSE06, plus any spin–orbit shift from r²SCAN in VASP, lined up by the atoms' potentials in each slab's middle, and followed to the interface along any field there.", "check_against_measurements": {"summary": "The valence offsets were compared with published measurements on 103 pairs, whatever face was measured, and the conduction offsets on 40, many of them derived from measured gaps. They were 0.91 and 0.93 eV off (root mean square). Half of the valence offsets were within 0.38 eV, but 19 missed by over 1 eV, and the worst by 3.9 eV. Sorted afterwards, those with a face that is said to be made neutral by a partly filled plane, or with a warning of a field, did no better than predicting no change, and those with a gap of over 6 eV were about 1.2 eV off. The work and the dipole are unchecked. About a fifth of the library was added after this comparison: most of its magnets, ordered alloys and semimetals, every crystal of over 24 atoms, and those with Pr, Nd or a noble gas.", "properties": {"valence offset": {"bar": "missed, with a mean error in a change of 0.92 eV, against a bar of 0.35 and 1.76 for predicting no change", "least_change_taken_as_resolved": "0.95 eV"}, "conduction offset": {"bar": "missed, with a mean error in a change of 0.70 eV, against a bar of 0.35 and 1.42 for predicting no change", "least_change_taken_as_resolved": "0.95 eV"}}}, "known_limit": "Where our DFT code holds a lanthanide's 4f shell in the core, it uses pslibrary's PAW files with an added f projector. That projector was set by agreement with VASP, so a repeat in VASP isn't wholly independent.", "warnings": ["The 4f electrons of Er are held in the core, as for a trivalent atom, by pslibrary's PAW files with an added f projector that was set by agreement with VASP.", "Nothing tests how far the two crystals would react in time, or whether this interface could be grown. Other faces, endings or oxygen contents can give very different values."], "caution": "Some of these results are doubtful; see the notes after them.", "substrate": {"formula": "MgTe2", "space_group": "Pa-3", "lattice_lengths_A": [7.043, 7.043, 7.043], "face": "(110)", "cells_in_the_ending": 1, "outer_planes_before_relaxing": "Te, Mg₂Te₂ at 1.1 Å, Te₂ at 2.4 Å (the cut goes through a plane of Te₂, and leaves it partly filled, with Te)", "on_the_relaxed_bare_face": "each element's outermost atom lies at a depth of 0.0 Å for Te and 1.5 Å for Mg", "hse06_gap_eV": 1.74, "r2scan_rvv10_gap_without_spin_orbit_coupling_eV": 1.33, "spin_orbit_coupling_included": true, "bare_ionisation_energy_eV": 5.43, "bare_electron_affinity_eV": 3.69}, "film": {"formula": "KErS2", "space_group": "R-3m", "lattice_lengths_A": [3.98, 3.98, 21.797], "face": "(0001)", "cells_in_the_ending": 2, "outer_planes_before_relaxing": "K, S₂ at 2.2 Å", "on_the_relaxed_bare_face": "each element's outermost atom lies at a depth of 0.0 Å for K, 1.8 Å for S and 3.2 Å for Er", "note": "The lattice lengths are the unstrained crystal's, and the bare levels the strained film's.", "hse06_gap_eV": 3.2, "r2scan_rvv10_gap_without_spin_orbit_coupling_eV": 2.67, "spin_orbit_coupling_included": true, "bare_ionisation_energy_eV": 2.39, "bare_electron_affinity_eV": -0.81}, "fit": "10 cells of KErS₂(0001) on 2 of MgTe₂(110), with [1-100] along [001], in 140.3 Å² and 228 atoms; the film is strained by +2.2% and +0.1% in the plane and −0.8% along its normal", "values": {"valence_offset_eV": 1.21, "conduction_offset_eV": 2.66, "work_of_separation_J_per_m2": 0.25, "shortest_distance_across_A": 3.32, "interface_dipole_eV": -1.83, "alignment": "staggered (type II), with the lower conduction edge in MgTe₂ and the higher valence edge in KErS₂"}, "standard_errors": {}, "definitions": {"valence_offset_eV": "The film's valence edge less the substrate's.", "conduction_offset_eV": "The film's conduction edge less the substrate's.", "work_of_separation_J_per_m2": "The energy to part the interface into two relaxed slabs, with the film still strained.", "shortest_distance_across_A": "The shortest distance between an atom of the substrate and one of the film.", "interface_dipole_eV": "How far joining raises the film's levels against the substrate's, from where a common vacuum level puts them."}, "search": ["the learned potential PET-MAD, with D3's dispersion, relaxed 32 placings, and has a work of separation of 0.45 J/m² for this one", "MgTe₂ ends, before relaxing and in one cell of its face, in Te, Mg₂Te₂ at 1.1 Å, Te₂ at 2.4 Å (the cut goes through a plane of Te₂, and leaves it partly filled, with Te)", "KErS₂(0001) is made neutral by a partly filled outer plane, and ends, before relaxing and in 2 cells of its face, in K, S₂ at 2.2 Å", "the potential has no spin, and was given Y in place of Er"], "other_endings": [], "bonding": "shortest distance across 3.32 Å (K–Te, the film's atom first); contacts within 1.17 times their covalent radii and 0.7 Å of both atoms' shortest: K–Te 5.0 per nm² at 3.32–3.71 Å", "structure": {"cell_A": [[7.043, 0.0, 0.0], [0.0, 19.921, 0.0], [0.0, 0.0, 60.48]], "symbols": "Te Mg Mg Te Te Te Te Mg Mg Te Te Te Te Mg Mg Te Te Te Te Mg Mg Te Te Te Te Mg Mg Te Te Te Te Mg Mg Te Te Te Te Mg Mg Te Te Te Te Mg Mg Te Te Te Te Mg Mg Te Te Te Te Mg Mg Te Te Te Te Mg Mg Te Te Te Te Mg Mg Te Te Te Te Mg Mg Te Te Te Te Mg Mg Te Te Te Te Mg Mg Te Te Te Te Mg Mg Te Te Te Te Mg Mg Te Te Te Te Mg Mg Te Te Te K S S Er Er S S K K S S Er Er S S K K S S Er Er S S K K S S Er Er S S K K S S Er Er S S K K S S Er Er S S K K S S Er Er S S K K S S Er Er S S K K S S Er Er S S K K S S Er Er S S K K S S Er Er S S K K S S Er Er S S K K S S Er Er S S K K S S Er Er S S K K S S Er Er S S K", "substrate_atoms": 108, "positions_from_the_learned_potential_A": [[4.68, 4.92, 7.41], [6.94, 0.11, 9.04], [7.02, 5.01, 8.96], [2.59, 1.09, 8.57], [4.37, 8.89, 8.49], [2.85, 5.05, 9.51], [6.17, 2.6, 10.05], [3.57, 7.52, 10.99], [3.38, 2.48, 11.04], [6.23, 6.39, 11.24], [0.88, 8.56, 11.17], [0.77, 2.49, 12.3], [4.3, 0.02, 12.44], [0.0, 4.98, 13.59], [0.0, 0.0, 13.59], [2.72, 6.11, 13.59], [4.32, 3.85, 13.59], [2.72, 0.0, 14.72], [6.25, 7.47, 14.96], [3.52, 2.49, 16.08], [3.52, 7.47, 16.08], [6.25, 1.36, 16.08], [0.8, 3.62, 16.08], [0.8, 7.47, 17.21], [4.32, 4.98, 17.45], [0.0, 0.0, 18.57], [0.0, 4.98, 18.57], [2.72, 1.13, 18.57], [4.32, 8.83, 18.57], [2.72, 4.98, 19.7], [6.25, 2.49, 19.94], [3.52, 7.47, 21.06], [3.52, 2.49, 21.06], [6.25, 6.34, 21.06], [0.8, 8.6, 21.06], [0.8, 2.49, 22.19], [4.32, 0.0, 22.43], [0.0, 4.98, 23.55], [0.0, 0.0, 23.55], [2.72, 6.11, 23.55], [4.32, 3.85, 23.55], [2.74, 19.91, 24.7], [6.25, 7.46, 24.9], [3.49, 2.44, 26.12], [3.62, 7.46, 26.08], [6.19, 1.42, 25.98], [0.84, 3.59, 25.88], [0.86, 7.4, 27.15], [4.17, 4.9, 27.67], [0.21, 19.86, 28.06], [7.04, 4.95, 28.14], [2.76, 1.08, 28.72], [4.45, 8.88, 28.65], [2.28, 4.76, 29.76], [4.68, 14.88, 7.41], [6.94, 10.07, 9.04], [7.02, 14.97, 8.96], [2.59, 11.05, 8.57], [4.37, 18.85, 8.49], [2.85, 15.01, 9.51], [6.17, 12.56, 10.05], [3.57, 17.48, 10.99], [3.38, 12.44, 11.04], [6.23, 16.35, 11.24], [0.88, 18.52, 11.17], [0.77, 12.45, 12.3], [4.3, 9.98, 12.44], [0.0, 14.94, 13.59], [0.0, 9.96, 13.59], [2.72, 16.07, 13.59], [4.32, 13.81, 13.59], [2.72, 9.96, 14.72], [6.25, 17.43, 14.96], [3.52, 12.45, 16.08], [3.52, 17.43, 16.08], [6.25, 11.32, 16.08], [0.8, 13.58, 16.08], [0.8, 17.43, 17.21], [4.32, 14.94, 17.45], [0.0, 9.96, 18.57], [0.0, 14.94, 18.57], [2.72, 11.09, 18.57], [4.32, 18.79, 18.57], [2.72, 14.94, 19.7], [6.25, 12.45, 19.94], [3.52, 17.43, 21.06], [3.52, 12.45, 21.06], [6.25, 16.3, 21.06], [0.8, 18.56, 21.06], [0.8, 12.45, 22.19], [4.32, 9.96, 22.43], [0.0, 14.94, 23.55], [0.0, 9.96, 23.55], [2.72, 16.07, 23.55], [4.32, 13.81, 23.55], [2.74, 9.93, 24.71], [6.26, 17.43, 24.82], [3.46, 12.41, 26.12], [3.65, 17.44, 26.02], [6.15, 11.37, 25.97], [0.8, 13.54, 25.92], [0.87, 17.36, 27.07], [4.14, 14.88, 27.64], [0.1, 9.9, 28.1], [6.98, 14.98, 28.13], [2.67, 11.06, 28.74], [4.55, 18.85, 28.48], [2.25, 15.1, 29.71], [4.27, 18.36, 53.07], [1.98, 18.36, 51.19], [5.48, 16.37, 51.23], [6.7, 18.35, 49.76], [3.13, 16.36, 49.7], [4.36, 18.36, 48.24], [0.8, 16.37, 48.24], [5.52, 16.37, 46.11], [2.0, 18.36, 46.11], [3.17, 16.37, 43.95], [6.69, 18.36, 43.95], [0.82, 16.37, 42.5], [4.35, 18.36, 42.5], [5.53, 16.37, 41.05], [2.0, 18.36, 41.05], [6.69, 18.36, 38.9], [3.17, 16.37, 38.9], [4.34, 18.37, 36.82], [0.87, 16.37, 36.84], [2.0, 18.35, 35.26], [5.57, 16.37, 35.34], [6.7, 18.34, 33.85], [3.24, 16.33, 33.87], [4.29, 18.29, 31.86], [4.27, 2.42, 53.07], [1.98, 2.42, 51.19], [5.48, 0.43, 51.23], [6.7, 2.42, 49.76], [3.13, 0.43, 49.7], [4.36, 2.42, 48.24], [0.8, 0.43, 48.24], [5.52, 0.43, 46.11], [2.0, 2.42, 46.11], [3.17, 0.43, 43.95], [6.69, 2.42, 43.95], [0.82, 0.43, 42.5], [4.35, 2.42, 42.5], [5.53, 0.43, 41.05], [2.0, 2.42, 41.05], [6.69, 2.42, 38.9], [3.17, 0.43, 38.9], [4.34, 2.42, 36.81], [0.85, 0.44, 36.8], [1.99, 2.42, 35.24], [5.56, 0.43, 35.29], [6.7, 2.43, 33.82], [3.21, 0.42, 33.82], [4.28, 2.41, 31.79], [4.27, 6.4, 53.07], [1.98, 6.41, 51.19], [5.48, 4.41, 51.23], [6.7, 6.4, 49.76], [3.13, 4.41, 49.7], [4.36, 6.41, 48.24], [0.8, 4.41, 48.24], [5.52, 4.41, 46.11], [2.0, 6.41, 46.11], [3.17, 4.41, 43.95], [6.69, 6.41, 43.95], [0.82, 4.41, 42.5], [4.35, 6.41, 42.5], [5.53, 4.41, 41.05], [2.0, 6.41, 41.05], [6.69, 6.41, 38.9], [3.17, 4.41, 38.9], [4.35, 6.4, 36.82], [0.85, 4.41, 36.81], [2.0, 6.4, 35.26], [5.56, 4.41, 35.3], [6.71, 6.41, 33.85], [3.23, 4.43, 33.83], [4.42, 6.53, 31.82], [4.27, 10.39, 53.07], [1.98, 10.39, 51.19], [5.48, 8.4, 51.23], [6.7, 10.39, 49.76], [3.13, 8.4, 49.7], [4.36, 10.39, 48.24], [0.8, 8.4, 48.24], [5.52, 8.4, 46.11], [2.0, 10.39, 46.11], [3.17, 8.4, 43.95], [6.69, 10.39, 43.95], [0.82, 8.4, 42.5], [4.35, 10.39, 42.5], [5.53, 8.4, 41.05], [2.0, 10.39, 41.05], [6.69, 10.39, 38.9], [3.17, 8.4, 38.9], [4.35, 10.38, 36.84], [0.86, 8.4, 36.83], [2.0, 10.38, 35.27], [5.57, 8.39, 35.33], [6.71, 10.4, 33.87], [3.22, 8.41, 33.85], [4.36, 10.4, 31.89], [4.27, 14.37, 53.07], [1.98, 14.37, 51.19], [5.48, 12.38, 51.23], [6.7, 14.37, 49.76], [3.13, 12.38, 49.7], [4.36, 14.37, 48.24], [0.8, 12.38, 48.24], [5.52, 12.38, 46.11], [2.0, 14.37, 46.11], [3.17, 12.38, 43.95], [6.69, 14.37, 43.95], [0.82, 12.38, 42.5], [4.35, 14.37, 42.5], [5.53, 12.38, 41.05], [2.0, 14.37, 41.05], [6.69, 14.37, 38.9], [3.17, 12.38, 38.9], [4.37, 14.37, 36.85], [0.87, 12.37, 36.85], [2.03, 14.36, 35.3], [5.58, 12.37, 35.35], [6.76, 14.37, 33.91], [3.24, 12.38, 33.87], [4.55, 14.29, 31.94]], "relaxed_positions_A": [[4.68, 4.92, 7.41], [6.94, 0.11, 9.04], [7.02, 5.01, 8.96], [2.59, 1.09, 8.57], [4.37, 8.89, 8.49], [2.85, 5.05, 9.51], [6.17, 2.6, 10.05], [3.57, 7.52, 10.99], [3.38, 2.48, 11.04], [6.23, 6.39, 11.24], [0.88, 8.56, 11.17], [0.77, 2.49, 12.3], [4.3, 0.02, 12.44], [0.0, 4.98, 13.59], [0.0, 0.0, 13.59], [2.72, 6.11, 13.59], [4.32, 3.85, 13.59], [2.72, 0.0, 14.72], [6.25, 7.47, 14.96], [3.52, 2.49, 16.08], [3.52, 7.47, 16.08], [6.25, 1.36, 16.08], [0.8, 3.62, 16.08], [0.8, 7.47, 17.21], [4.32, 4.98, 17.45], [0.0, 0.0, 18.57], [0.0, 4.98, 18.57], [2.72, 1.13, 18.57], [4.32, 8.83, 18.57], [2.72, 4.98, 19.7], [6.25, 2.49, 19.94], [3.52, 7.47, 21.06], [3.52, 2.49, 21.06], [6.25, 6.34, 21.06], [0.8, 8.6, 21.06], [0.8, 2.49, 22.19], [4.32, 0.0, 22.43], [0.0, 4.98, 23.55], [0.0, 0.0, 23.55], [2.72, 6.11, 23.55], [4.32, 3.85, 23.55], [2.75, 19.92, 24.71], [6.25, 7.47, 24.9], [3.5, 2.46, 26.18], [3.64, 7.46, 26.13], [6.22, 1.41, 26.02], [0.84, 3.6, 25.92], [0.88, 7.4, 27.17], [4.2, 4.91, 27.7], [0.2, 19.86, 28.16], [7.07, 4.95, 28.24], [2.77, 1.11, 28.76], [4.42, 8.88, 28.65], [2.3, 4.69, 29.84], [4.68, 14.88, 7.41], [6.94, 10.07, 9.04], [7.02, 14.97, 8.96], [2.59, 11.05, 8.57], [4.37, 18.85, 8.49], [2.85, 15.01, 9.51], [6.17, 12.56, 10.05], [3.57, 17.48, 10.99], [3.38, 12.44, 11.04], [6.23, 16.35, 11.24], [0.88, 18.52, 11.17], [0.77, 12.45, 12.3], [4.3, 9.98, 12.44], [0.0, 14.94, 13.59], [0.0, 9.96, 13.59], [2.72, 16.07, 13.59], [4.32, 13.81, 13.59], [2.72, 9.96, 14.72], [6.25, 17.43, 14.96], [3.52, 12.45, 16.08], [3.52, 17.43, 16.08], [6.25, 11.32, 16.08], [0.8, 13.58, 16.08], [0.8, 17.43, 17.21], [4.32, 14.94, 17.45], [0.0, 9.96, 18.57], [0.0, 14.94, 18.57], [2.72, 11.09, 18.57], [4.32, 18.79, 18.57], [2.72, 14.94, 19.7], [6.25, 12.45, 19.94], [3.52, 17.43, 21.06], [3.52, 12.45, 21.06], [6.25, 16.3, 21.06], [0.8, 18.56, 21.06], [0.8, 12.45, 22.19], [4.32, 9.96, 22.43], [0.0, 14.94, 23.55], [0.0, 9.96, 23.55], [2.72, 16.07, 23.55], [4.32, 13.81, 23.55], [2.74, 9.94, 24.71], [6.28, 17.45, 24.84], [3.46, 12.42, 26.17], [3.66, 17.42, 26.07], [6.17, 11.35, 26.0], [0.8, 13.55, 25.95], [0.87, 17.35, 27.1], [4.15, 14.89, 27.66], [0.1, 9.89, 28.17], [6.98, 14.97, 28.21], [2.68, 11.09, 28.74], [4.53, 18.84, 28.5], [2.23, 15.14, 29.78], [4.27, 18.35, 53.05], [1.97, 18.35, 51.17], [5.48, 16.36, 51.21], [6.69, 18.35, 49.74], [3.13, 16.36, 49.68], [4.35, 18.35, 48.22], [0.79, 16.36, 48.22], [5.52, 16.36, 46.09], [1.99, 18.35, 46.09], [3.16, 16.36, 43.94], [6.68, 18.35, 43.94], [0.82, 16.36, 42.49], [4.34, 18.35, 42.49], [5.52, 16.36, 41.04], [2.0, 18.35, 41.04], [6.69, 18.35, 38.88], [3.17, 16.36, 38.88], [4.34, 18.36, 36.73], [0.86, 16.37, 36.75], [1.98, 18.35, 35.24], [5.57, 16.37, 35.31], [6.7, 18.34, 33.82], [3.22, 16.32, 33.86], [4.29, 18.29, 31.93], [4.27, 2.41, 53.05], [1.97, 2.41, 51.17], [5.48, 0.42, 51.21], [6.69, 2.41, 49.74], [3.13, 0.42, 49.68], [4.35, 2.42, 48.22], [0.79, 0.42, 48.22], [5.52, 0.42, 46.09], [1.99, 2.41, 46.09], [3.16, 0.42, 43.94], [6.68, 2.41, 43.94], [0.82, 0.42, 42.49], [4.34, 2.41, 42.49], [5.52, 0.42, 41.04], [2.0, 2.41, 41.04], [6.69, 2.41, 38.88], [3.17, 0.42, 38.88], [4.34, 2.42, 36.71], [0.84, 0.43, 36.71], [1.98, 2.41, 35.22], [5.55, 0.42, 35.26], [6.7, 2.42, 33.8], [3.2, 0.42, 33.82], [4.33, 2.4, 31.87], [4.27, 6.4, 53.05], [1.97, 6.4, 51.17], [5.48, 4.41, 51.21], [6.69, 6.39, 49.74], [3.13, 4.4, 49.68], [4.35, 6.4, 48.22], [0.79, 4.41, 48.22], [5.52, 4.41, 46.09], [1.99, 6.4, 46.09], [3.16, 4.41, 43.94], [6.68, 6.4, 43.94], [0.82, 4.41, 42.49], [4.34, 6.4, 42.49], [5.52, 4.41, 41.04], [2.0, 6.4, 41.04], [6.69, 6.4, 38.88], [3.17, 4.41, 38.88], [4.34, 6.39, 36.72], [0.84, 4.4, 36.71], [1.99, 6.4, 35.24], [5.56, 4.41, 35.26], [6.72, 6.4, 33.83], [3.2, 4.42, 33.8], [4.42, 6.51, 31.9], [4.27, 10.38, 53.05], [1.97, 10.38, 51.17], [5.48, 8.39, 51.21], [6.69, 10.38, 49.74], [3.13, 8.39, 49.68], [4.35, 10.38, 48.22], [0.79, 8.39, 48.22], [5.52, 8.39, 46.09], [1.99, 10.38, 46.09], [3.16, 8.39, 43.94], [6.68, 10.38, 43.94], [0.82, 8.39, 42.49], [4.34, 10.38, 42.49], [5.52, 8.39, 41.04], [2.0, 10.38, 41.04], [6.69, 10.38, 38.88], [3.17, 8.39, 38.88], [4.35, 10.38, 36.75], [0.84, 8.38, 36.74], [1.99, 10.38, 35.26], [5.56, 8.39, 35.29], [6.71, 10.39, 33.84], [3.21, 8.4, 33.85], [4.33, 10.4, 31.95], [4.27, 14.36, 53.05], [1.97, 14.37, 51.17], [5.48, 12.37, 51.21], [6.69, 14.36, 49.74], [3.13, 12.37, 49.68], [4.35, 14.37, 48.22], [0.79, 12.38, 48.22], [5.52, 12.37, 46.09], [1.99, 14.37, 46.09], [3.16, 12.37, 43.94], [6.68, 14.37, 43.94], [0.82, 12.38, 42.49], [4.34, 14.37, 42.49], [5.52, 12.38, 41.04], [2.0, 14.37, 41.04], [6.69, 14.37, 38.88], [3.17, 12.37, 38.88], [4.37, 14.37, 36.76], [0.86, 12.37, 36.76], [2.02, 14.36, 35.29], [5.57, 12.36, 35.32], [6.76, 14.36, 33.89], [3.22, 12.38, 33.88], [4.54, 14.29, 32.01]], "largest_force_eV_per_A": 0.068}, "notes_on_the_results": {"warnings": ["MgTe₂'s bare levels, and so the dipole, are those of its partly filled plane, and may be far from a real surface's. So may the line-up, where the crystals hardly bond.", "KErS₂'s bare levels, and so the dipole, are those of its partly filled plane, and may be far from a real surface's. So may the line-up, where the crystals hardly bond."]}, "run_times": ["structure search with the learned potential PET-MAD and D3 (228 atoms): 274 s on 16 vCPUs (Intel Xeon).", "r²SCAN+rVV10 potentials and edges of a bulk crystal in our DFT code, 2 runs (4 to 12 atoms): 4 to 6 s each on 16 vCPUs (AMD EPYC).", "HSE06 band edges of a bulk crystal in our DFT code (12 atoms): 18 s on 16 vCPUs (AMD EPYC).", "HSE06 band edges of a bulk crystal in our DFT code (4 atoms): 20 s on 16 vCPUs (AMD EPYC).", "r²SCAN+rVV10 relaxation of a slab in our DFT code, 3 runs (108 to 228 atoms): 319 to 4,710 s each on 16 vCPUs (Intel Xeon).", "r²SCAN+rVV10 single point of a slab in our DFT code (228 atoms): 1,039 s on 60 vCPUs (Intel Xeon).", "r²SCAN+rVV10 single point of a slab in our DFT code, 2 runs (108 to 120 atoms): 158 to 191 s each on 16 vCPUs (Intel Xeon)."]}